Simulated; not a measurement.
{"series": "Paramagnetic pairs with a vacancy of As in zinc-blende GaAs, at the charge +1", "what_changes": "its partner (a small v is a vacancy)", "about": "These values are gathered from the members' own records, and the series may have further members that aren't given here. A pair of members is compared in the methods that have both. The methods disagree on it if two put it in opposite orders, each by more than any stated margin, and it's otherwise too close to tell if one is within that margin. Signs are counted likewise. A percentage is null where the mean size is within the margin. Agreement between methods doesn't show that they're right.", "quantities": [{"quantity": "the principal hyperfine coupling of ⁷⁵As, for the shell and along the axis where it's largest in HSE06, in MHz", "methods_and_checks": ["These are calculated by DFT in VASP, in HSE06, a dielectric-dependent PBE0, r²SCAN and PBEsol, all at HSE06's static structure, with no spin–orbit coupling. Even in the hybrids, a small isotropic part can be off by tens of per cent or more for that reason, as each record's tests on radicals show. Each cell has one k-point. For the same spin density a coupling goes as 1/S. Against measured couplings, HSE06's median error in size was 7% for nuclei other than transition-metal guests' own, which passed our check, and 39% for those, which missed it: d³ and d⁵ ions were too small, and the d⁷ and d⁸ ions of Co, Ni and Cu too large."], "members": [{"member": "Be_Ga, S = 1/2", "note": "its own record has a further note; never the lowest charge. The energy changes little in HSE06 as the spin is shared otherwise among its atoms, so a real centre may share it otherwise, or show an average.", "HSE06": 75.8, "DD-PBE0": 62.8, "r²SCAN": 79.6, "PBEsol": 53.5}, {"member": "C_As, S = 1/2", "note": "never the lowest charge", "HSE06": 54.1, "DD-PBE0": 43.1, "r²SCAN": 58.8, "PBEsol": 35.7}, {"member": "H_i, S = 1/2", "note": "never the lowest charge. In PBEsol this coupling differs between the one k-point and a mesh by 12% of the larger.", "HSE06": 165.0, "DD-PBE0": 142.0, "r²SCAN": 166.0, "PBEsol": 123.0}, {"member": "Mg_Ga, S = 1/2", "note": "never the lowest charge; perhaps not the lowest state. In PBEsol this coupling differs between the one k-point and a mesh by 17% of the larger.", "HSE06": 17.9, "DD-PBE0": 18.6, "r²SCAN": 18.3, "PBEsol": 20.0}, {"member": "Si_As, S = 1/2", "note": "never the lowest charge", "HSE06": 59.7, "DD-PBE0": 48.9, "r²SCAN": 65.5, "PBEsol": 40.9}, {"member": "Si_Ga, S = 1/2", "note": "never the lowest charge", "HSE06": 88.4, "DD-PBE0": 84.3, "r²SCAN": 93.2}, {"member": "Sn_Ga, S = 1/2", "note": "never the lowest charge", "HSE06": 308.0, "DD-PBE0": 291.0, "r²SCAN": 311.0, "PBEsol": 284.0}, {"member": "Zn_Ga, S = 1/2", "note": "never the lowest charge", "HSE06": 70.4, "DD-PBE0": 58.6, "r²SCAN": 75.0, "PBEsol": 50.2}, {"member": "v_Ga, S = 1/2", "note": "its one k-point may be rough. In PBEsol this coupling differs between the one k-point and a mesh by 25% of the larger.", "HSE06": 694.0, "DD-PBE0": 545.0, "r²SCAN": 605.0, "PBEsol": 463.0}]}, {"quantity": "the principal hyperfine coupling of ⁶⁹Ga, for the shell and along the axis where it's largest in HSE06, in MHz", "methods_and_checks": ["These are calculated by DFT in VASP, in HSE06, a dielectric-dependent PBE0, r²SCAN and PBEsol, all at HSE06's static structure, with no spin–orbit coupling. Even in the hybrids, a small isotropic part can be off by tens of per cent or more for that reason, as each record's tests on radicals show. Each cell has one k-point. For the same spin density a coupling goes as 1/S. Against measured couplings, HSE06's median error in size was 7% for nuclei other than transition-metal guests' own, which passed our check, and 39% for those, which missed it: d³ and d⁵ ions were too small, and the d⁷ and d⁸ ions of Co, Ni and Cu too large."], "members": [{"member": "Be_Ga, S = 1/2", "note": "its own record has a further note; never the lowest charge. The energy changes little in HSE06 as the spin is shared otherwise among its atoms, so a real centre may share it otherwise, or show an average.", "HSE06": 1043.0, "DD-PBE0": 889.0, "r²SCAN": 981.0, "PBEsol": 759.0}, {"member": "C_As, S = 1/2", "note": "never the lowest charge", "HSE06": 787.0, "DD-PBE0": 673.0, "r²SCAN": 751.0, "PBEsol": 577.0}, {"member": "H_i, S = 1/2", "note": "never the lowest charge. In PBEsol this coupling differs between the one k-point and a mesh by 13% of the larger.", "HSE06": 1769.0, "DD-PBE0": 1500.0, "r²SCAN": 1691.0, "PBEsol": 1261.0}, {"member": "Mg_Ga, S = 1/2", "note": "never the lowest charge; perhaps not the lowest state. In PBEsol this coupling differs between the one k-point and a mesh by 10% of the larger.", "HSE06": 124.0, "DD-PBE0": 116.0, "PBEsol": 110.0}, {"member": "Si_As, S = 1/2", "note": "never the lowest charge", "HSE06": 927.0, "DD-PBE0": 787.0, "r²SCAN": 888.0, "PBEsol": 667.0}, {"member": "Si_Ga, S = 1/2", "note": "never the lowest charge. In PBEsol this coupling differs between the one k-point and a mesh by 11% of the larger.", "HSE06": 285.0, "DD-PBE0": 271.0, "r²SCAN": 287.0, "PBEsol": 255.0}, {"member": "Sn_Ga, S = 1/2", "note": "never the lowest charge", "HSE06": 2151.0, "DD-PBE0": 1966.0, "r²SCAN": 2070.0, "PBEsol": 1804.0}, {"member": "Zn_Ga, S = 1/2", "note": "never the lowest charge", "HSE06": 972.0, "DD-PBE0": 830.0, "r²SCAN": 920.0, "PBEsol": 708.0}, {"member": "v_Ga, S = 1/2", "note": "its one k-point may be rough. In PBEsol this coupling differs between the one k-point and a mesh by 27% of the larger.", "HSE06": 60.4, "DD-PBE0": 56.8, "r²SCAN": 60.5, "PBEsol": 56.3}]}]}